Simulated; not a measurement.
{"title": "Ordered monolayers of R–SH (R = phenyl) on bare W(110)", "method": "Plane-wave PAW DFT in VASP 6.6.1, at 0 K with no vibrations. rev-vdW-DF2 relaxed the structures, and r²SCAN+rVV10, optB88-vdW and BEEF-vdW are single points on those. The three vdW-DFs use VASP's recommended PAW datasets at 500 eV, and r²SCAN+rVV10 harder ones at 600 eV. The single points have real-space projectors, a dipole correction and on a metal a finer mesh of k-points than the relaxations. Smearing is Gaussian, of 0.15 eV on a metal and otherwise 0.03, and energies are extrapolated to none. At each density, rigid molecules with extended chains were packed from random starts, the learned potential PET-MAD-S with D3 relaxed and varied the best of those, and DFT relaxed the lowest few. The free molecule is the lowest of up to four conformers, with its chain extended. Further searches started with a ring lying flat on the face, and at each density also with an upright molecule beside it. That one had to stay bound to the face.", "known_errors": "This kind of calculation missed our marks against measured monolayers, each of which was compared at its measured density, or else at the one with the lowest energy per molecule. For 33 layers the change of work function was off by 0.5 to 0.6 eV (69 to 87%, by the functional), mostly too negative, which is about as poor as guessing one value. Only 8 of those were measured from a clean face, and there rev-vdW-DF2 was off by 0.4 eV (56%). The tilts of 22 were off by 23° (109%), mostly too large. The thicknesses of 13 were off by 18%, and the densities of 18 by 19%, both mostly too small. The energies are unchecked. A second, harder search of 55 random layers found a packing over 0.1 eV lower for 3 of them, by up to 0.3 eV (16%). It moved their changes of work function, which depend strongly on the packing, by about 0.14 eV (12%) on average, and by up to 1.6 eV. Finer k-points moved 16 layers' energies by at most 0.02 eV (0.3% on average). The layer is a perfect crystal with at most three molecules in its cell, on a flat face. So small a cell can space the heads unevenly, which overstates a layer's crowding. A real layer has disordered chains, domains and pinholes, and may rebuild the face, as thiolates do on Cu, Ag and Au by binding adatoms. The search started from the stated form of the head, with acidic protons free to move, so another form may be lower. No barrier to forming the layer, or to its falling apart, was calculated. The energies leave out the entropy that a gas loses on binding, and any solvent, so they don't by themselves say which density forms. ", "face": {"name": "bare W(110)", "made": "The slab was cut from the bulk crystal, with 4 atomic layers. The lowest 2 are held at the bulk's places. It keeps the lattice constants of r²SCAN+rVV10, and was relaxed again in each layer's own cell."}, "molecule": {"formula": "C₆H₆S", "smiles": "Sc1ccccc1", "R": "phenyl"}, "equation": "R–SH → RS* + ½ H₂", "notation": "* marks what is on the face, and a negative energy is downhill from the clean face and the gas. A tilt is from the face's normal, and the thickness runs from the clean face's highest atom to each molecule's highest, both other than H, and is averaged over the cell's molecules. The change of work function is that of the vacuum level over the face, against that under the slab.", "layers": [{"molecules_per_nm²": 4.72, "area_per_molecule_Å²": 21.2, "molecules_in_the_cell": 2, "k_points": "5×8", "energy_of_the_equation_per_molecule_eV": {"rev-vdW-DF2": -2.7, "r²SCAN+rVV10": -2.89, "optB88-vdW": -2.74, "BEEF-vdW": -2.29}, "energy_per_area_in_rev-vdW-DF2_eV_per_nm²": -12.7, "change_of_work_function_eV": {"rev-vdW-DF2": -2.03, "r²SCAN+rVV10": -2.15, "optB88-vdW": -1.97, "BEEF-vdW": -1.92}, "work_function_of_the_clean_slab_eV": {"rev-vdW-DF2": 5.09, "r²SCAN+rVV10": 5.02, "optB88-vdW": 5.06, "BEEF-vdW": 5.06}, "tilt_of_each_tail_degrees": [18, 5], "thickness_Å": 6.3, "each_molecule's_bonds_to_the_face_Å": ["S–W 2.43, S–W 2.48, S–W 2.50", "S–W 2.43, S–W 2.43, S–W 2.44"], "packings_relaxed_with_the_potential": 71, "DFT's_other_packings_above_it_eV_per_molecule": [0.04, 0.06]}, {"molecules_per_nm²": 4.04, "area_per_molecule_Å²": 24.7, "molecules_in_the_cell": 2, "k_points": "5×8", "energy_of_the_equation_per_molecule_eV": {"rev-vdW-DF2": -2.78, "r²SCAN+rVV10": -3.0, "optB88-vdW": -2.66, "BEEF-vdW": -2.06}, "energy_per_area_in_rev-vdW-DF2_eV_per_nm²": -11.2, "change_of_work_function_eV": {"rev-vdW-DF2": -1.97, "r²SCAN+rVV10": -2.14, "optB88-vdW": -1.92, "BEEF-vdW": -1.86}, "work_function_of_the_clean_slab_eV": {"rev-vdW-DF2": 5.1, "r²SCAN+rVV10": 5.02, "optB88-vdW": 5.07, "BEEF-vdW": 5.07}, "tilt_of_each_tail_degrees": [72, 5], "thickness_Å": 5.0, "each_molecule's_bonds_to_the_face_Å": ["C–W 2.26, C–W 2.37, C–W 2.40, S–W 2.40, C–W 2.53, C–W 2.55, S–W 2.56, S–W 2.58", "S–W 2.45, S–W 2.47, S–W 2.48"], "packings_relaxed_with_the_potential": 71, "DFT's_other_packings_above_it_eV_per_molecule": [0.1, 0.19], "doubts": ["Some of these results are doubtful; see the notes after them."], "notes_on_the_results": {"doubts": ["A ring has leant over, and binds the metal through its own carbons, so its values are unlike an upright layer's, which in BEEF-vdW is often the lower."]}}, {"molecules_per_nm²": 3.54, "area_per_molecule_Å²": 28.3, "molecules_in_the_cell": 2, "k_points": "5×7", "energy_of_the_equation_per_molecule_eV": {"rev-vdW-DF2": -3.34, "r²SCAN+rVV10": -3.55, "optB88-vdW": -3.17, "BEEF-vdW": -2.58}, "energy_per_area_in_rev-vdW-DF2_eV_per_nm²": -11.8, "change_of_work_function_eV": {"rev-vdW-DF2": -1.71, "r²SCAN+rVV10": -1.82, "optB88-vdW": -1.66, "BEEF-vdW": -1.59}, "work_function_of_the_clean_slab_eV": {"rev-vdW-DF2": 5.08, "r²SCAN+rVV10": 5.01, "optB88-vdW": 5.06, "BEEF-vdW": 5.06}, "tilt_of_each_tail_degrees": [87, 6], "thickness_Å": 4.3, "each_molecule's_bonds_to_the_face_Å": ["C–W 2.19, C–W 2.24, C–W 2.41, S–W 2.42, C–W 2.45, C–W 2.45, C–W 2.47, C–W 2.52, C–W 2.55, S–W 2.59, S–W 3.18", "S–W 2.40, S–W 2.42, S–W 2.48"], "packings_relaxed_with_the_potential": 58, "doubts": ["Some of these results are doubtful; see the notes after them."], "notes_on_the_results": {"doubts": ["A ring has leant over, and binds the metal through its own carbons, so its values are unlike an upright layer's, which in BEEF-vdW is often the lower."]}}], "between_the_densities": {"molecules_per_nm²_with_the_lowest_energy_per_molecule": {"rev-vdW-DF2": 3.54, "r²SCAN+rVV10": 3.54, "optB88-vdW": 3.54, "BEEF-vdW": 3.54}, "one_density_is_within_0.05_eV_of_the_lowest_in_every_method": true, "energy_of_each_added_molecule_eV": {"from 3.54 to 4.04 per nm²": {"rev-vdW-DF2": 1.2, "r²SCAN+rVV10": 0.9, "optB88-vdW": 0.9, "BEEF-vdW": 1.6}, "from 4.04 to 4.72 per nm²": {"rev-vdW-DF2": -2.3, "r²SCAN+rVV10": -2.3, "optB88-vdW": -3.2, "BEEF-vdW": -3.7}}, "note": "An added molecule's energy is a small difference between two layers, which magnifies their errors several times."}, "structure_of_one_layer": {"molecules_per_nm²": 4.72, "cell_Å": [[0.0, 7.744, 0.0], [-5.476, 0.0, 0.0], [0.0, 0.0, 30.0]], "atoms_Å": ["W -1.83 1.29 1.00 held", "W -0.91 2.58 3.24 held", "W -0.00 3.86 5.48", "W -4.59 5.18 7.71", "W -2.74 3.87 1.00 held", "W -1.83 5.16 3.24 held", "W -0.90 6.47 5.47", "W -0.06 0.03 7.70", "W -3.65 6.45 1.00 held", "W -2.74 0.00 3.24 held", "W -1.83 1.30 5.49", "W -0.85 2.55 7.73", "W -4.56 1.29 1.00 held", "W -3.65 2.58 3.24 held", "W -2.75 3.87 5.49", "W -1.79 5.15 7.67", "W 0.00 3.87 1.00 held", "W -4.56 5.16 3.24 held", "W -3.64 6.45 5.50", "W -2.72 -0.04 7.70", "W -0.91 6.45 1.00 held", "W 0.00 0.00 3.24 held", "W -4.57 1.28 5.48", "W -3.67 2.61 7.69", "S -4.19 6.87 9.51", "C -4.61 7.28 11.22", "C -3.74 6.86 12.24", "C -4.04 7.17 13.56", "C -5.20 7.90 13.87", "C -6.05 8.32 12.85", "C -5.77 8.01 11.52", "H -2.84 6.29 11.99", "H -3.36 6.84 14.36", "H -5.43 8.14 14.91", "H -6.95 8.89 13.08", "H -6.43 8.34 10.70", "S -2.28 3.56 9.44", "C -2.18 3.59 11.24", "C -1.10 4.25 11.85", "C -1.08 4.37 13.24", "C -2.13 3.85 14.00", "C -3.20 3.20 13.38", "C -3.23 3.06 11.99", "H -0.30 4.66 11.23", "H -0.25 4.89 13.71", "H -2.12 3.96 15.09", "H -4.02 2.79 13.98", "H -4.07 2.56 11.49"]}, "run_times": ["rev-vdW-DF2 relaxation of a molecule in VASP, with the learned potential PET-MAD-S choosing the steps (13 atoms): 258 s on 32 vCPUs (AMD EPYC).", "single points of a molecule in VASP, in rev-vdW-DF2, optB88-vdW, BEEF-vdW (13 atoms): 193 s on 32 vCPUs (AMD EPYC).", "single points of a molecule in VASP, in r²SCAN+rVV10 (13 atoms): 223 s on 32 vCPUs (AMD EPYC).", "rev-vdW-DF2 relaxation of a molecule in VASP, with the learned potential PET-MAD-S choosing the steps (2 atoms): 160 s on 8 vCPUs (AMD EPYC).", "single points of a molecule in VASP, in rev-vdW-DF2, optB88-vdW, BEEF-vdW (2 atoms): 206 s on 8 vCPUs (AMD EPYC).", "single points of a molecule in VASP, in r²SCAN+rVV10 (2 atoms): 183 s on 8 vCPUs (AMD EPYC).", "search over packings with the learned potential PET-MAD-S and D3, 5 runs (48 to 56 atoms): 177 to 442 s each on 32 vCPUs (AMD EPYC, Intel Xeon).", "rev-vdW-DF2 relaxation in VASP, with the learned potential PET-MAD-S choosing the steps, 18 runs (16 to 48 atoms): 902 to 6,480 s each on 16 vCPUs (AMD EPYC, Intel Xeon).", "single points in VASP, in rev-vdW-DF2, optB88-vdW, BEEF-vdW, 9 runs (24 to 48 atoms): 2,099 to 3,292 s each on 16 vCPUs (AMD EPYC, Intel Xeon).", "single points in VASP, in r²SCAN+rVV10, 6 runs (24 to 56 atoms): 3,483 to 7,516 s each on 32 vCPUs (AMD EPYC, Intel Xeon).", "single points in VASP, in rev-vdW-DF2, with spin (48 atoms): 1,082 s on 16 vCPUs (AMD EPYC).", "rev-vdW-DF2 relaxation in VASP, with the learned potential PET-MAD-S choosing the steps, 5 runs (52 to 56 atoms): 1,391 to 7,541 s each on 32 vCPUs (AMD EPYC, Intel Xeon).", "single points in VASP, in rev-vdW-DF2, optB88-vdW, BEEF-vdW, 3 runs (52 to 56 atoms): 2,319 to 2,568 s each on 32 vCPUs (AMD EPYC).", "single points in VASP, in rev-vdW-DF2, with spin, 2 runs (52 to 56 atoms): 709 to 1,835 s each on 32 vCPUs (AMD EPYC).", "search over packings with the learned potential PET-MAD-S and D3, 2 runs (28 atoms): 140 to 155 s each on 16 vCPUs (AMD EPYC)."]}